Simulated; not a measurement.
{"material": "Pm-3m SmRh(110) on Fd-3m Gd₂Ti₂O₇(110)", "family": "metals on semiconductors and insulators", "design": {"substrate": "Gd2Ti2O7", "film": "SmRh", "fit": 1}, "method": "One abrupt interface between two stoichiometric slabs in vacuum, at 0 K, with the film strained to the substrate. Indices are on the axes of each space group's standard setting. Each crystal was relaxed beforehand in r²SCAN+rVV10 in VASP. The learned potential PET-MAD ranked its faces and endings, and with D3 chose the arrangement, and but for magnetic metals and some other magnets set the film's thinning and inner displacements and each slab's far face, which DFT holds as they are. r²SCAN+rVV10 in our DFT code (PAW, 480 eV, dipole correction) relaxed up to 6 Å on each side of the interface, and the same atoms of each slab alone, for up to three pairs of endings. The values are those of the pair with the highest work of separation less the cost of its two cuts, which is the potential's less what the bare slabs gain in DFT. Band edges are those of the unstrained bulk crystals in HSE06, plus any spin–orbit shift from r²SCAN in VASP, lined up by the atoms' potentials in each slab's middle, and followed to the interface along any field there.", "check_against_measurements": {"summary": "The barriers were compared with published measurements on 249 pairs, whatever face was measured and with a pair's two barriers related by its measured gap, and were 0.45 eV off for electrons and 0.53 for holes (root mean square), with the largest misses on wide gaps. Their differences between two substrates under one metal beat predicting none, though for electrons only narrowly without the gaps of over 5 eV, but those between two metals on one substrate didn't: they were 0.44 eV off against 0.38, though 70% of those measured at 0.2 eV or more had the right sign. The works were compared with those of 62 pairs, mostly from liquid drops on ceramics or glass and then raised by 28% (the median by which the solid metals' calculated surface energies exceed their liquids' measured surface tensions), and were 0.76 J/m² too high on average, most of all on nitrides, SiC and diamond, and their differences were worse than predicting none (1.04 against 0.54 J/m²). The dipole is unchecked. Where two metals' barriers were calculated to differ by 0.65 eV or more, the measured difference was typically a third of that, so a ranking of metals is the calculation's, and may not hold in real contacts. The 25 electron barriers that were calculated at 0.6 eV or less, with 1.5 eV or more for holes, were 0.5 eV too low on average. About a fifth of the library was added after this comparison: most of its magnets, ordered alloys and semimetals, every crystal of over 24 atoms, and those with Pr, Nd or a noble gas. Eleven electron barriers with those metals, seven of them Cr's, were then 0.77 eV off, or 0.43 without Cr on BN, which was 2.2 eV too low. Three more were stopped unfinished.", "properties": {"electron barrier": {"bar": "missed, with an error in a change of substrate of 0.63 eV, against a bar of 0.40 and 1.31 for predicting no change", "least_change_taken_as_resolved": "0.65 eV"}, "hole barrier": {"bar": "missed, with an error in a change of substrate of 0.80 eV, against a bar of 0.40 and 1.71 for predicting no change", "least_change_taken_as_resolved": "0.8 eV"}}, "failed": {"a barrier's change between two metals on one substrate": "an error of 0.44 eV, against a bar of 0.40 and 0.38 for predicting no change", "work of separation": "an error in a change of 1.04 J/m², against a bar of 0.45 and 0.54 for predicting no change"}}, "warnings": ["The 4f electrons of Sm and Gd are held in the core, as for a trivalent atom, by pslibrary's PAW files with an added f projector that was set by agreement with VASP.", "Nothing tests how far the two crystals would react in time, or whether this interface could be grown. Other faces, endings or oxygen contents can give very different values."], "caution": "Some of these results are doubtful; see the notes after them.", "substrate": {"formula": "Gd2Ti2O7", "space_group": "Fd-3m", "lattice_lengths_A": [10.132, 10.132, 10.132], "face": "(110)", "cells_in_the_ending": 1, "outer_planes_before_relaxing": "O₂, GdTi at 0.3 Å, O₂ at 0.7 Å, Gd₂Ti₂O₆ at 2.1 Å (the cut goes through a plane of O₄, and leaves it partly filled, with O₂)", "on_the_relaxed_bare_face": "each element's outermost atom lies at a depth of 0.0 Å for O, 0.3 Å for Gd and 0.4 Å for Ti", "hse06_gap_eV": 4.49, "r2scan_rvv10_gap_without_spin_orbit_coupling_eV": 3.29, "spin_orbit_coupling_included": true, "bare_ionisation_energy_eV": 6.95, "bare_electron_affinity_eV": 2.46}, "film": {"formula": "SmRh", "space_group": "Pm-3m", "lattice_lengths_A": [3.468, 3.468, 3.468], "face": "(110)", "cells_in_the_ending": 1, "outer_planes_before_relaxing": "SmRh, SmRh at 2.5 Å", "on_the_relaxed_bare_face": "each element's outermost atom lies at a depth of 0.0 Å for Sm and 0.3 Å for Rh", "note": "The lattice lengths are the unstrained crystal's, and the bare levels the strained film's.", "bare_work_function_eV": 3.4}, "fit": "4 cells of SmRh(110) on 1 of Gd₂Ti₂O₇(110), with [001] along [1-10], in 72.6 Å² and 172 atoms; the film is strained by +3.3% and +3.3% in the plane and −3.2% along its normal", "values": {"electron_barrier_eV": 0.6, "hole_barrier_eV": 3.89, "work_of_separation_J_per_m2": 1.56, "shortest_distance_across_A": 2.25, "interface_dipole_eV": 0.35}, "standard_errors": {"electron_barrier_eV": 0.2, "hole_barrier_eV": 0.2, "interface_dipole_eV": 0.2}, "definitions": {"electron_barrier_eV": "The substrate's conduction edge less the Fermi level.", "hole_barrier_eV": "The Fermi level less the substrate's valence edge.", "work_of_separation_J_per_m2": "The energy to part the interface into two relaxed slabs, with the film still strained.", "shortest_distance_across_A": "The shortest distance between an atom of the substrate and one of the film.", "interface_dipole_eV": "How far joining raises the film's levels against the substrate's, from where a common vacuum level puts them.", "standard_errors": "Rough allowances for tied endings, a field in a slab, charge in r²SCAN's bands or a semimetal's gap on the k-mesh. They aren't statistical, and leave out the method's own error."}, "search": ["the learned potential PET-MAD, with D3's dispersion, relaxed 32 placings, and has a work of separation of 1.80 J/m² for this one", "Gd₂Ti₂O₇ ends, before relaxing and in one cell of its face, in O₂, GdTi at 0.3 Å, O₂ at 0.7 Å, Gd₂Ti₂O₆ at 2.1 Å (the cut goes through a plane of O₄, and leaves it partly filled, with O₂)", "SmRh ends, before relaxing and in one cell of its face, in SmRh, SmRh at 2.5 Å", "the potential has no spin, and was given Y in place of Gd and Y in place of Sm"], "other_endings": [], "bonding": "shortest distance across 2.25 Å (Sm–O, the film's atom first); contacts within 1.17 times their covalent radii and 0.7 Å of both atoms' shortest: Sm–O 5.5 per nm² at 2.25–2.44 Å, Rh–Ti 1.4 per nm² at 2.34 Å, Rh–Gd 1.4 per nm² at 2.67 Å", "structure": {"cell_A": [[7.165, 0.0, 0.0], [0.0, 10.132, 0.0], [0.0, 0.0, 46.08]], "symbols": "O O Gd Ti O O Gd Gd Ti Ti O O O O O O O O O O Gd Gd Ti Ti O O O O Gd Gd Ti Ti O O O O O O O O O O Gd Gd Ti Ti O O O O Gd Gd Ti Ti O O O O O O O O O O Gd Gd Ti Ti O O O O Gd Gd Ti Ti O O O O O O O O O O Gd Gd Ti Ti O O O O Gd Gd Ti Ti O O O O O O O O O O Gd Gd Ti Ti O O O O Gd Gd Ti Ti O O O O O O O O Gd Ti O O Sm Rh Sm Rh Sm Rh Sm Rh Sm Rh Sm Rh Sm Rh Sm Rh Sm Rh Sm Rh Sm Rh Sm Rh Sm Rh Sm Rh Sm Rh Sm Rh Sm Rh Sm Rh Sm Rh Sm Rh", "substrate_atoms": 132, "positions_from_the_learned_potential_A": [[2.02, 7.67, 6.61], [5.14, 7.67, 6.61], [7.16, 9.12, 6.93], [3.58, 8.65, 6.96], [5.0, 0.04, 7.14], [2.17, 0.04, 7.14], [5.36, 6.44, 8.58], [1.81, 6.44, 8.58], [5.28, 1.11, 8.64], [1.88, 1.1, 8.64], [7.16, 7.86, 8.62], [3.58, 5.24, 8.56], [3.58, 1.97, 8.55], [0.0, 0.84, 8.27], [3.58, 8.11, 8.67], [7.16, 4.92, 8.49], [5.14, 10.13, 10.07], [5.71, 2.63, 9.86], [1.45, 2.63, 9.86], [2.02, 10.12, 10.07], [3.58, 3.73, 10.06], [0.0, 8.75, 10.56], [3.58, 8.81, 10.53], [0.0, 3.93, 10.04], [2.13, 7.63, 10.72], [1.45, 5.11, 10.68], [5.72, 5.11, 10.67], [5.04, 7.63, 10.72], [1.73, 1.42, 12.13], [5.43, 1.41, 12.14], [1.81, 6.25, 12.15], [5.38, 6.26, 12.15], [3.58, 2.61, 12.06], [7.16, 0.07, 12.18], [7.16, 7.16, 12.16], [3.58, 5.59, 12.19], [7.16, 3.01, 12.12], [3.58, 9.74, 12.12], [1.46, 5.07, 13.58], [2.12, 7.6, 13.58], [5.04, 7.6, 13.58], [5.7, 5.07, 13.58], [0.0, 8.87, 13.91], [3.58, 3.8, 13.91], [0.0, 3.8, 13.91], [3.58, 8.87, 13.91], [5.7, 2.53, 14.24], [5.04, 0.0, 14.24], [2.12, 0.0, 14.24], [1.46, 2.53, 14.24], [5.37, 6.33, 15.7], [1.79, 6.33, 15.7], [5.37, 1.27, 15.7], [1.79, 1.27, 15.7], [0.0, 7.6, 15.7], [3.58, 5.07, 15.7], [3.58, 2.07, 15.7], [0.0, 0.47, 15.7], [3.58, 8.07, 15.7], [0.0, 4.6, 15.7], [5.04, 0.0, 17.16], [5.7, 2.53, 17.16], [1.46, 2.53, 17.16], [2.12, 0.0, 17.16], [3.58, 3.8, 17.5], [0.0, 8.87, 17.5], [3.58, 8.87, 17.5], [0.0, 3.8, 17.5], [2.12, 7.6, 17.83], [1.46, 5.07, 17.83], [5.7, 5.07, 17.83], [5.04, 7.6, 17.83], [1.79, 1.27, 19.29], [5.37, 1.27, 19.29], [1.79, 6.33, 19.29], [5.37, 6.33, 19.29], [3.58, 2.53, 19.29], [0.0, 0.0, 19.29], [0.0, 7.13, 19.29], [3.58, 5.53, 19.29], [0.0, 3.0, 19.29], [3.58, 9.66, 19.29], [1.46, 5.07, 20.75], [2.12, 7.6, 20.75], [5.04, 7.6, 20.75], [5.7, 5.07, 20.75], [0.0, 8.87, 21.08], [3.58, 3.8, 21.08], [0.0, 3.8, 21.08], [3.58, 8.87, 21.08], [5.7, 2.53, 21.41], [5.04, 0.0, 21.41], [2.12, 0.0, 21.41], [1.46, 2.53, 21.41], [5.35, 6.42, 22.74], [1.82, 6.43, 22.75], [5.4, 1.21, 22.79], [1.78, 1.21, 22.79], [7.16, 7.66, 22.94], [3.58, 5.13, 22.79], [3.58, 2.09, 22.83], [0.0, 0.52, 22.81], [3.58, 8.06, 22.9], [7.16, 4.7, 22.92], [5.05, 0.03, 24.3], [5.73, 2.57, 24.28], [1.43, 2.57, 24.28], [2.11, 0.03, 24.3], [3.58, 3.69, 24.4], [0.0, 8.79, 24.92], [3.58, 9.07, 24.89], [7.16, 3.75, 24.56], [2.13, 7.72, 25.22], [1.66, 5.07, 24.95], [5.5, 5.08, 24.95], [5.04, 7.73, 25.24], [1.78, 1.39, 26.28], [5.39, 1.39, 26.28], [1.76, 6.25, 26.31], [5.41, 6.25, 26.31], [3.58, 2.77, 26.3], [7.16, 0.18, 26.42], [0.0, 6.97, 26.47], [3.58, 6.0, 26.89], [7.16, 3.24, 26.41], [3.58, 10.03, 26.47], [1.44, 5.2, 28.06], [5.73, 5.2, 28.06], [3.59, 3.97, 28.09], [0.01, 3.81, 28.28], [5.5, 2.42, 28.32], [1.66, 2.42, 28.32], [5.38, 6.5, 39.47], [0.01, 3.96, 39.25], [5.38, 3.96, 37.17], [0.0, 6.49, 37.27], [5.38, 6.5, 34.91], [0.0, 3.96, 34.91], [5.38, 3.98, 32.76], [0.01, 6.43, 32.56], [5.42, 6.32, 30.09], [0.01, 3.9, 30.71], [5.38, 1.43, 39.47], [0.01, 9.02, 39.25], [5.38, 9.03, 37.17], [0.0, 1.43, 37.27], [5.38, 1.43, 34.91], [0.0, 9.03, 34.91], [5.38, 8.98, 32.57], [0.01, 1.43, 32.59], [5.39, 1.56, 30.27], [0.0, 8.54, 30.56], [1.8, 6.5, 39.47], [3.59, 3.96, 39.25], [1.8, 3.96, 37.17], [3.59, 6.49, 37.27], [1.8, 6.5, 34.91], [3.59, 3.96, 34.91], [1.8, 3.98, 32.76], [3.59, 6.45, 32.58], [1.76, 6.32, 30.09], [3.59, 3.96, 30.79], [1.8, 1.43, 39.47], [3.59, 9.02, 39.25], [1.8, 9.03, 37.17], [3.59, 1.43, 37.27], [1.8, 1.43, 34.91], [3.59, 9.03, 34.91], [1.8, 8.98, 32.57], [3.59, 1.44, 32.6], [1.79, 1.55, 30.27], [3.59, 8.52, 30.54]], "relaxed_positions_A": [[2.02, 7.67, 6.61], [5.14, 7.67, 6.61], [7.16, 9.12, 6.93], [3.58, 8.65, 6.96], [5.0, 0.04, 7.14], [2.17, 0.04, 7.14], [5.36, 6.44, 8.58], [1.81, 6.44, 8.58], [5.28, 1.11, 8.64], [1.88, 1.1, 8.64], [7.16, 7.86, 8.62], [3.58, 5.24, 8.56], [3.58, 1.97, 8.55], [0.0, 0.84, 8.27], [3.58, 8.11, 8.67], [7.16, 4.92, 8.49], [5.14, 10.13, 10.07], [5.71, 2.63, 9.86], [1.45, 2.63, 9.86], [2.02, 10.12, 10.07], [3.58, 3.73, 10.06], [0.0, 8.75, 10.56], [3.58, 8.81, 10.53], [0.0, 3.93, 10.04], [2.13, 7.63, 10.72], [1.45, 5.11, 10.68], [5.72, 5.11, 10.67], [5.04, 7.63, 10.72], [1.73, 1.42, 12.13], [5.43, 1.41, 12.14], [1.81, 6.25, 12.15], [5.38, 6.26, 12.15], [3.58, 2.61, 12.06], [7.16, 0.07, 12.18], [7.16, 7.16, 12.16], [3.58, 5.59, 12.19], [7.16, 3.01, 12.12], [3.58, 9.74, 12.12], [1.46, 5.07, 13.58], [2.12, 7.6, 13.58], [5.04, 7.6, 13.58], [5.7, 5.07, 13.58], [0.0, 8.87, 13.91], [3.58, 3.8, 13.91], [0.0, 3.8, 13.91], [3.58, 8.87, 13.91], [5.7, 2.53, 14.24], [5.04, 0.0, 14.24], [2.12, 0.0, 14.24], [1.46, 2.53, 14.24], [5.37, 6.33, 15.7], [1.79, 6.33, 15.7], [5.37, 1.27, 15.7], [1.79, 1.27, 15.7], [0.0, 7.6, 15.7], [3.58, 5.07, 15.7], [3.58, 2.07, 15.7], [0.0, 0.47, 15.7], [3.58, 8.07, 15.7], [0.0, 4.6, 15.7], [5.04, 0.0, 17.16], [5.7, 2.53, 17.16], [1.46, 2.53, 17.16], [2.12, 0.0, 17.16], [3.58, 3.8, 17.5], [0.0, 8.87, 17.5], [3.58, 8.87, 17.5], [0.0, 3.8, 17.5], [2.12, 7.6, 17.83], [1.46, 5.07, 17.83], [5.7, 5.07, 17.83], [5.04, 7.6, 17.83], [1.79, 1.27, 19.29], [5.37, 1.27, 19.29], [1.79, 6.33, 19.29], [5.37, 6.33, 19.29], [3.58, 2.53, 19.29], [0.0, 0.0, 19.29], [0.0, 7.13, 19.29], [3.58, 5.53, 19.29], [0.0, 3.0, 19.29], [3.58, 9.66, 19.29], [1.46, 5.07, 20.75], [2.12, 7.6, 20.75], [5.04, 7.6, 20.75], [5.7, 5.07, 20.75], [0.0, 8.87, 21.08], [3.58, 3.8, 21.08], [0.0, 3.8, 21.08], [3.58, 8.87, 21.08], [5.7, 2.53, 21.41], [5.04, 0.0, 21.41], [2.12, 0.0, 21.41], [1.46, 2.53, 21.41], [5.34, 6.44, 22.84], [1.82, 6.44, 22.84], [5.39, 1.2, 22.83], [1.78, 1.2, 22.83], [7.16, 7.69, 22.95], [3.58, 5.12, 22.82], [3.58, 2.06, 22.84], [0.0, 0.54, 22.8], [3.58, 8.08, 22.87], [7.16, 4.65, 22.9], [5.05, -0.0, 24.3], [5.72, 2.54, 24.29], [1.44, 2.54, 24.29], [2.11, -0.0, 24.3], [3.58, 3.66, 24.46], [0.0, 8.78, 24.96], [3.58, 9.02, 24.91], [7.16, 3.72, 24.62], [2.13, 7.66, 25.16], [1.6, 5.04, 24.97], [5.56, 5.04, 24.97], [5.04, 7.66, 25.16], [1.77, 1.38, 26.36], [5.4, 1.38, 26.36], [1.74, 6.21, 26.34], [5.43, 6.21, 26.34], [3.58, 2.75, 26.39], [7.16, 0.13, 26.5], [0.0, 6.99, 26.47], [3.58, 5.96, 26.79], [7.17, 3.17, 26.4], [3.58, 9.98, 26.46], [1.46, 5.24, 28.06], [5.71, 5.24, 28.06], [3.58, 4.01, 28.19], [0.0, 3.75, 28.4], [5.56, 2.47, 28.39], [1.6, 2.47, 28.39], [5.38, 6.47, 39.68], [0.01, 3.93, 39.46], [5.38, 3.93, 37.38], [0.0, 6.46, 37.47], [5.38, 6.46, 35.11], [0.0, 3.93, 35.11], [5.37, 3.95, 32.85], [0.0, 6.42, 32.66], [5.43, 6.45, 30.15], [0.0, 3.96, 30.73], [5.38, 1.4, 39.68], [0.01, 8.99, 39.46], [5.38, 9.0, 37.38], [0.0, 1.4, 37.47], [5.38, 1.4, 35.11], [0.0, 9.0, 35.11], [5.37, 8.96, 32.74], [0.0, 1.43, 32.74], [5.39, 1.33, 30.32], [0.0, 8.89, 30.65], [1.8, 6.47, 39.68], [3.59, 3.93, 39.46], [1.8, 3.93, 37.38], [3.59, 6.46, 37.47], [1.79, 6.46, 35.11], [3.59, 3.93, 35.11], [1.8, 3.95, 32.85], [3.58, 6.47, 32.68], [1.74, 6.45, 30.15], [3.58, 4.08, 30.86], [1.8, 1.4, 39.68], [3.59, 8.99, 39.46], [1.8, 9.0, 37.38], [3.59, 1.4, 37.47], [1.79, 1.4, 35.11], [3.59, 9.0, 35.11], [1.8, 8.96, 32.74], [3.58, 1.42, 32.73], [1.78, 1.33, 30.32], [3.59, 8.95, 30.62]], "largest_force_eV_per_A": 0.056}, "notes_on_the_results": {"known_limit": "Against measurements of liquid metals on crystals with a gap, this method's works of separation did worse than predicting no change. They are those of ideal, clean faces, and can be many times the measured ones, above all on diamond, SiC and nitrides. Where our DFT code holds a lanthanide's 4f shell in the core, it uses pslibrary's PAW files with an added f projector. That projector was set by agreement with VASP, so a repeat in VASP isn't wholly independent. ", "warnings": ["Gd₂Ti₂O₇'s bare levels, and so the dipole, are those of its partly filled plane, and may be far from a real surface's. So may the line-up, where the crystals hardly bond.", "The Fermi level has reached r²SCAN's own conduction band, whose carriers hold it back, so the barriers are less sure. The edges are read just behind the relaxed atoms."]}, "run_times": ["structure search with the learned potential PET-MAD and D3 (172 atoms): 450 s on 16 vCPUs (AMD EPYC).", "r²SCAN+rVV10 potentials and edges of a bulk crystal in our DFT code (22 atoms): 9 s on 16 vCPUs (AMD EPYC).", "HSE06 band edges of a bulk crystal in our DFT code (22 atoms): 91 s on 60 vCPUs (AMD EPYC).", "r²SCAN+rVV10 relaxation of a slab in our DFT code, 3 runs (132 to 172 atoms): 854 to 6,033 s each on 16 vCPUs (Intel Xeon).", "r²SCAN+rVV10 single point of a slab in our DFT code (172 atoms): 5,603 s on 60 vCPUs (Intel Xeon).", "r²SCAN+rVV10 single point of a slab in our DFT code (132 atoms): 787 s on 16 vCPUs (AMD EPYC).", "r²SCAN+rVV10 relaxation of a slab in our DFT code (40 atoms): 114 s on 16 vCPUs (Intel Xeon).", "r²SCAN+rVV10 single point of a slab in our DFT code (40 atoms): 77 s on 16 vCPUs (Intel Xeon)."]}